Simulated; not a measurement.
{"formula": "GaZr5S8", "space_group": "C2/m", "property": "orbital make-up of the electronic states", "method": {"name": "r²SCAN, with Löwdin's projections of the states", "program": "our DFT code", "known_error": "In our tests on 61 crystals, our DFT code and VASP agreed within 0.05 eV on a centre and 1 point on a share nine times in ten, but another choice of orbitals often changes a share by 10 to 60% of itself, and typically moves a centre by 0.1 eV, or by 0.3 for an early metal's d and 0.7 for a metal's p."}, "notes": ["Our DFT code projects the states on free atoms' orbitals, made orthogonal by Löwdin's method, and our own script averages over energy, so counts and shares are approximate.", "A shell's centre is the mean energy of the middle 80% of its filled states, over all its element's atoms, and its marks are the means around their 10% and 90% points. Its count includes its share of the bonds, so a formally empty shell has one too.", "Energies are from the Fermi level, and states are counted down to −17 eV. A shell may have gaps between its marks, so its centre is a mean and needn't be a level. Weight in a distant band can pull a mark far out, and the centre too.", "Densities of states are of both spins, and are converged to about 5%, except beside narrow peaks and in dips. Those at the Fermi level are averaged over about 0.1 eV, so beside a steep edge they take in its tail.", "The rest of the states lies in shells that aren't named, such as most elements' outer s, or in no orbital, as between the atoms. Most metals' empty p shells aren't projected on, so their neighbours' counts and shares take in part of that weight."], "structure": {"cell": {"a": 18.609, "b": 3.612, "c": 9.434, "beta": 104.03}, "sites": [["Ga", "2a", 0, 0, 0], ["Zr", "2d", 0, 0.5, 0.5], ["Zr", "4i", 0.1649, 0, 0.4904], ["Zr", "4i", 0.206, 0, 0.8494], ["S", "4i", 0.0759, 0, 0.6648], ["S", "4i", 0.2598, 0, 0.329], ["S", "4i", 0.3396, 0, 0.0012], ["S", "4i", 0.4116, 0, 0.6736]], "relaxed_in": "r²SCAN", "starting_structure": "a guess, made by putting other elements into a known structure and scaling its cell"}, "values": {"filled_shells": {"Ga 4s": {"electrons_per_atom": 1.9, "centre_eV": -5.51, "lower_mark_eV": -6.8, "upper_mark_eV": -3.5}, "Ga 4p": {"electrons_per_atom": 0.8, "centre_eV": null, "lower_mark_eV": null, "upper_mark_eV": -0.2}, "Zr 4d": {"electrons_per_atom": 2.9, "centre_eV": null, "lower_mark_eV": null, "upper_mark_eV": -0.3}, "S 3p": {"electrons_per_atom": 4.6, "centre_eV": -4.25, "lower_mark_eV": -6.0, "upper_mark_eV": -2.8}}, "states_at_the_fermi_level_per_eV_per_atom": 0.55, "mean_states_per_eV_per_atom_in_ranges_from_the_fermi_level": {"−1.5 to 0 eV": 0.24, "−0.3 to 0 eV": 0.41, "0 to 0.3 eV": 0.44, "0 to 1.5 eV": 0.56}, "shares_at_the_fermi_level_percent": {"Zr 4d": 76, "S 3p": 12, "Ga 4p": 7, "the rest": 6}, "states_at_the_fermi_level_per_eV_per_atom_of_its_element": {"Ga 4s": 0.019, "Ga 4p": 0.52, "Zr 4d": 1.17, "S 3p": 0.11}}, "ground_state": {"method": "r²SCAN", "program": "our DFT code", "energy_above_hull_meV_per_atom": 111, "magnetic_order": "none"}, "notes_on_the_results": {"notes": ["Part of Ga 4p lies far down, among the s bands, which pull its lower mark down to −11.8 eV, and can pull its centre too, which comes out at −4.22 eV, so neither is given as a value.", "Part of Zr 4d lies far down, among the s bands, which pull its lower mark down to −10.2 eV, and can pull its centre too, which comes out at −3.78 eV, so neither is given as a value.", "Within 1.5 eV of the Fermi level the density of states, per eV and atom and averaged over about 0.1 eV, is highest (0.81) at +0.75 eV. Unaveraged, it is under 0.002, as in a gap or a very light band, from about −1.93 to −1.08 eV."]}, "run_times": {"this_property": ["Our DFT code, r²SCAN single point with density of states (14 atoms, 400 k-points, 2,527-point k-mesh for the density of states): 93 s on 16 vCPUs (AMD EPYC)."]}}